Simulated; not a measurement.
{"material": "Cmcm SrSn(001) on Ia-3 La₂O₃(110)", "family": "metals on semiconductors and insulators", "design": {"substrate": "La2O3 Ia-3", "film": "SrSn", "fit": 1}, "method": "One abrupt interface between two stoichiometric slabs in vacuum, at 0 K, with the film strained to the substrate. Indices are on the axes of each space group's standard setting. Each crystal was relaxed beforehand in r²SCAN+rVV10 in VASP. The learned potential PET-MAD ranked its faces and endings, and with D3 chose the arrangement, and but for magnetic metals and some other magnets set the film's thinning and inner displacements and each slab's far face, which DFT holds as they are. r²SCAN+rVV10 in our DFT code (PAW, 480 eV, dipole correction) relaxed up to 6 Å on each side of the interface, and the same atoms of each slab alone, for up to three pairs of endings. The values are those of the pair with the highest work of separation less the cost of its two cuts, which is the potential's less what the bare slabs gain in DFT. Band edges are those of the unstrained bulk crystals in HSE06, plus any spin–orbit shift from r²SCAN in VASP, lined up by the atoms' potentials in each slab's middle, and followed to the interface along any field there.", "check_against_measurements": {"summary": "The barriers were compared with published measurements on 249 pairs, whatever face was measured and with a pair's two barriers related by its measured gap, and were 0.45 eV off for electrons and 0.53 for holes (root mean square), with the largest misses on wide gaps. Their differences between two substrates under one metal beat predicting none, though for electrons only narrowly without the gaps of over 5 eV, but those between two metals on one substrate didn't: they were 0.44 eV off against 0.38, though 70% of those measured at 0.2 eV or more had the right sign. The works were compared with those of 62 pairs, mostly from liquid drops on ceramics or glass and then raised by 28% (the median by which the solid metals' calculated surface energies exceed their liquids' measured surface tensions), and were 0.76 J/m² too high on average, most of all on nitrides, SiC and diamond, and their differences were worse than predicting none (1.04 against 0.54 J/m²). The dipole is unchecked. Where two metals' barriers were calculated to differ by 0.65 eV or more, the measured difference was typically a third of that, so a ranking of metals is the calculation's, and may not hold in real contacts. The 25 electron barriers that were calculated at 0.6 eV or less, with 1.5 eV or more for holes, were 0.5 eV too low on average. About a fifth of the library was added after this comparison: most of its magnets, ordered alloys and semimetals, every crystal of over 24 atoms, and those with Pr, Nd or a noble gas. Eleven electron barriers with those metals, seven of them Cr's, were then 0.77 eV off, or 0.43 without Cr on BN, which was 2.2 eV too low. Three more were stopped unfinished.", "properties": {"electron barrier": {"bar": "missed, with an error in a change of substrate of 0.63 eV, against a bar of 0.40 and 1.31 for predicting no change", "least_change_taken_as_resolved": "0.65 eV"}, "hole barrier": {"bar": "missed, with an error in a change of substrate of 0.80 eV, against a bar of 0.40 and 1.71 for predicting no change", "least_change_taken_as_resolved": "0.8 eV"}}, "failed": {"a barrier's change between two metals on one substrate": "an error of 0.44 eV, against a bar of 0.40 and 0.38 for predicting no change", "work of separation": "an error in a change of 1.04 J/m², against a bar of 0.45 and 0.54 for predicting no change"}}, "known_limit": "Against measurements of liquid metals on crystals with a gap, this method's works of separation did worse than predicting no change. They are those of ideal, clean faces, and can be many times the measured ones, above all on diamond, SiC and nitrides.", "warnings": ["Only those faces of La₂O₃ that have small cells were tried, so it may have one of lower energy.", "Nothing tests how far the two crystals would react in time, or whether this interface could be grown. Other faces, endings or oxygen contents can give very different values."], "caution": "Some of these results are doubtful; see the notes after them.", "substrate": {"formula": "La2O3", "space_group": "Ia-3", "lattice_lengths_A": [11.335, 11.335, 11.335], "face": "(110)", "cells_in_the_ending": 1, "outer_planes_before_relaxing": "La₃O₄, LaO₂ at 0.4 Å, LaO₃ at 2.0 Å, La₃O₃ at 2.4 Å", "on_the_relaxed_bare_face": "each element's outermost atom lies at a depth of 0.0 Å for La and 0.0 Å for O", "hse06_gap_eV": 4.91, "r2scan_rvv10_gap_without_spin_orbit_coupling_eV": 3.78, "spin_orbit_coupling_included": true, "bare_ionisation_energy_eV": 5.04, "bare_electron_affinity_eV": 0.13}, "film": {"formula": "SrSn", "space_group": "Cmcm", "lattice_lengths_A": [5.071, 12.067, 4.5], "face": "(001)", "cells_in_the_ending": 1, "outer_planes_before_relaxing": "SrSn, SrSn at 2.2 Å", "on_the_relaxed_bare_face": "each element's outermost atom lies at a depth of 0.0 Å for Sr and 0.0 Å for Sn", "note": "The lattice lengths are the unstrained crystal's, and the bare levels the strained film's.", "bare_work_function_eV": 3.33}, "fit": "6 cells of SrSn(001) on 2 of La₂O₃(110), with [310] along [1-1-1], in 181.7 Å² and 272 atoms; the film is strained by +3.1% and −4.0% in the plane and +0.9% along its normal", "values": {"electron_barrier_eV": 1.57, "hole_barrier_eV": 3.34, "work_of_separation_J_per_m2": 0.79, "shortest_distance_across_A": 2.37, "interface_dipole_eV": 1.63}, "standard_errors": {}, "definitions": {"electron_barrier_eV": "The substrate's conduction edge less the Fermi level.", "hole_barrier_eV": "The Fermi level less the substrate's valence edge.", "work_of_separation_J_per_m2": "The energy to part the interface into two relaxed slabs, with the film still strained.", "shortest_distance_across_A": "The shortest distance between an atom of the substrate and one of the film.", "interface_dipole_eV": "How far joining raises the film's levels against the substrate's, from where a common vacuum level puts them."}, "search": ["the learned potential PET-MAD, with D3's dispersion, relaxed 32 placings of 2 pairs of endings, and has a work of separation of 0.76 J/m² for this one", "La₂O₃ ends, before relaxing and in one cell of its face, in La₃O₄, LaO₂ at 0.4 Å, LaO₃ at 2.0 Å, La₃O₃ at 2.4 Å", "SrSn ends, before relaxing and in one cell of its face, in SrSn, SrSn at 2.2 Å"], "other_endings": ["in the same DFT with La₂O₃ ending in LaO₃, La₃O₃ at 0.4 Å, La₃O₄ at 2.2 Å, LaO₂ at 2.5 Å, which ranks 0.03 J/m² behind: electron barrier 1.31 eV, hole barrier 3.60 eV, dipole +1.76 eV and work of separation 0.76 J/m², with a bare ionisation energy of 5.17 eV for La₂O₃ and Sr–O nearest across (its joined cell's furthest atom, of Sr, moved 1.61 Å; less sure, for a rearranged joined cell)"], "bonding": "shortest distance across 2.37 Å (Sr–O, the film's atom first); contacts within 1.17 times their covalent radii and 0.7 Å of both atoms' shortest: Sr–O 3.9 per nm² at 2.37–2.50 Å, Sn–La 5.0 per nm² at 3.21–4.03 Å", "structure": {"cell_A": [[9.816, 0.0, 0.0], [3.272, 18.51, 0.0], [0.0, 0.0, 46.08]], "symbols": "O La O O La La O O La O La O O O La La O O O La O La O O La La O O La O La O O O La La O O O La O La O O La La O O La O La O O O La La O O O La O La O O La La O O La O La O O O La La O O O La O La O O La La O O La O La O O O La La O O O La O La O O La La O O La O La O O O La La O O O La O La O O La La O O La O La O O O La La O O O La O La O O La La O O La O La O O O La La O O O La O La O O La La O O La O La O O O La La O O O La O La O O La La O O La O La O O O La La O O O La Sr Sn Sr Sn Sr Sn Sr Sn Sr Sn Sr Sn Sr Sn Sr Sn Sr Sn Sr Sn Sr Sn Sr Sn Sr Sn Sr Sn Sr Sn Sr Sn Sr Sn Sr Sn Sr Sn Sr Sn Sr Sn Sr Sn Sr Sn Sr Sn Sr Sn Sr Sn Sr Sn Sr Sn Sr Sn Sr Sn Sr Sn Sr Sn Sr Sn Sr Sn Sr Sn Sr Sn", "substrate_atoms": 200, "positions_from_the_learned_potential_A": [[0.89, 4.56, 6.81], [4.71, 0.27, 6.87], [4.1, 2.51, 6.88], [7.11, 6.4, 7.01], [1.66, 2.4, 7.1], [4.95, 6.99, 7.07], [2.65, 7.5, 7.09], [9.16, 2.12, 7.35], [8.45, 4.48, 7.26], [2.57, 0.05, 7.42], [1.82, 5.77, 8.59], [5.63, 8.33, 8.75], [5.63, 0.94, 8.84], [4.32, 5.66, 8.79], [4.75, 3.27, 8.97], [8.02, 7.83, 8.88], [7.13, 3.61, 9.07], [2.26, 3.37, 9.12], [9.27, 5.78, 9.07], [8.03, 1.32, 9.18], [9.03, 9.17, 10.67], [4.72, 7.08, 10.76], [2.24, 6.9, 10.73], [9.28, 2.46, 10.89], [8.2, 4.64, 10.97], [4.9, 0.01, 10.97], [7.09, 6.81, 11.02], [4.31, 2.36, 11.18], [1.83, 2.19, 11.18], [7.34, 0.05, 11.26], [8.37, 7.97, 12.72], [7.1, 3.46, 12.79], [4.31, 5.95, 12.81], [9.27, 5.64, 12.88], [1.82, 6.05, 12.95], [8.37, 1.42, 12.95], [2.23, 3.67, 13.02], [10.71, 8.36, 13.09], [0.9, 0.9, 13.11], [4.72, 3.6, 13.18], [4.17, 9.25, 14.65], [7.99, 4.76, 14.73], [7.33, 7.17, 14.74], [4.06, 2.02, 14.86], [4.91, 6.94, 14.95], [1.64, 2.31, 14.95], [9.03, 2.61, 15.04], [2.49, 6.72, 15.16], [1.82, 9.12, 15.18], [5.65, 4.64, 15.25], [8.37, 1.02, 16.73], [2.38, 3.73, 16.8], [8.92, 5.52, 16.82], [1.04, 0.95, 16.89], [7.99, 7.83, 16.96], [4.72, 3.21, 16.96], [10.37, 8.24, 17.03], [5.5, 7.94, 17.1], [5.99, 1.17, 17.12], [1.45, 5.92, 17.19], [5.76, 4.56, 18.66], [1.45, 2.45, 18.73], [8.77, 2.27, 18.75], [2.72, 7.07, 18.87], [4.91, 0.0, 18.96], [8.18, 4.63, 18.96], [3.82, 2.18, 19.05], [7.59, 6.98, 19.17], [5.09, 6.81, 19.19], [10.6, 4.7, 19.26], [5.06, 3.38, 20.72], [10.39, 8.09, 20.84], [0.99, 1.29, 20.8], [5.97, 1.03, 20.86], [8.3, 1.4, 20.93], [1.82, 6.05, 20.97], [5.56, 8.29, 21.0], [7.44, 3.78, 21.2], [4.14, 5.57, 21.07], [8.02, 8.21, 21.21], [10.63, 4.6, 22.78], [4.66, 0.07, 22.66], [3.9, 2.46, 22.58], [7.39, 6.65, 23.05], [1.55, 2.24, 22.96], [4.89, 7.04, 23.0], [2.44, 7.2, 23.08], [8.94, 2.04, 23.17], [8.28, 4.47, 23.3], [5.57, 18.46, 23.35], [1.88, 5.52, 24.68], [5.8, 8.76, 24.45], [5.7, 0.97, 24.5], [4.21, 5.28, 24.25], [4.69, 3.15, 24.71], [7.93, 8.0, 24.96], [7.09, 3.47, 25.13], [2.29, 2.95, 25.08], [9.59, 6.32, 25.48], [7.85, 1.07, 24.96], [7.43, 13.82, 6.81], [11.26, 9.53, 6.87], [10.64, 11.76, 6.88], [3.84, 15.66, 7.01], [8.21, 11.65, 7.1], [11.49, 16.24, 7.07], [9.2, 16.76, 7.09], [5.88, 11.38, 7.35], [5.18, 13.73, 7.26], [9.11, 9.3, 7.42], [8.36, 15.03, 8.59], [12.17, 17.59, 8.75], [2.36, 10.19, 8.84], [10.87, 14.92, 8.79], [11.3, 12.53, 8.97], [4.75, 17.08, 8.88], [3.86, 12.87, 9.07], [8.81, 12.62, 9.12], [5.99, 15.03, 9.07], [4.76, 10.57, 9.18], [5.76, 18.42, 10.67], [11.27, 16.34, 10.76], [8.78, 16.16, 10.73], [6.01, 11.71, 10.89], [4.93, 13.89, 10.97], [11.44, 9.26, 10.97], [3.82, 16.07, 11.02], [10.86, 11.61, 11.18], [8.37, 11.44, 11.18], [4.07, 9.31, 11.26], [5.09, 17.22, 12.72], [3.82, 12.71, 12.79], [10.86, 15.2, 12.81], [5.99, 14.9, 12.88], [8.37, 15.3, 12.95], [5.09, 10.68, 12.95], [8.77, 12.93, 13.02], [7.44, 17.62, 13.09], [7.44, 10.16, 13.11], [11.27, 12.86, 13.18], [10.71, 18.5, 14.65], [4.72, 14.01, 14.73], [4.06, 16.42, 14.74], [10.6, 11.27, 14.86], [11.45, 16.2, 14.95], [8.18, 11.57, 14.95], [5.76, 11.86, 15.04], [9.03, 15.97, 15.16], [8.37, 18.38, 15.18], [12.19, 13.89, 15.25], [5.09, 10.28, 16.73], [8.92, 12.98, 16.8], [5.65, 14.77, 16.82], [7.59, 10.21, 16.89], [4.72, 17.09, 16.96], [11.27, 12.46, 16.96], [7.1, 17.5, 17.03], [12.05, 17.19, 17.1], [2.72, 10.42, 17.12], [7.99, 15.17, 17.19], [2.49, 13.81, 18.66], [7.99, 11.7, 18.73], [5.5, 11.53, 18.75], [9.26, 16.33, 18.87], [11.45, 9.25, 18.96], [4.91, 13.88, 18.96], [10.37, 11.44, 19.05], [4.31, 16.24, 19.17], [11.64, 16.06, 19.19], [7.33, 13.95, 19.26], [11.66, 12.56, 20.79], [7.04, 17.31, 20.76], [7.63, 10.52, 20.81], [2.73, 10.24, 20.96], [5.11, 10.64, 20.89], [8.4, 15.28, 20.9], [12.0, 17.55, 21.04], [4.17, 12.98, 20.99], [10.75, 14.74, 21.11], [4.67, 17.49, 21.14], [7.57, 13.85, 22.56], [11.31, 9.36, 22.85], [10.6, 11.74, 22.86], [4.01, 16.0, 22.86], [8.22, 11.59, 22.97], [11.45, 16.06, 23.02], [9.09, 16.5, 22.96], [5.84, 11.5, 22.98], [5.11, 13.86, 22.99], [8.95, 9.24, 23.32], [8.33, 14.96, 24.6], [12.18, 17.42, 24.9], [2.64, 10.05, 24.97], [10.75, 14.75, 24.96], [11.23, 12.44, 25.06], [4.75, 17.01, 24.9], [3.49, 12.74, 24.15], [8.58, 12.67, 25.15], [6.05, 15.29, 24.65], [4.76, 10.81, 24.82], [3.84, 6.4, 39.26], [11.18, 9.1, 39.27], [3.84, 10.0, 36.95], [6.24, 7.35, 36.93], [3.81, 6.41, 34.62], [11.26, 9.07, 34.62], [3.77, 10.09, 32.35], [6.25, 7.38, 32.4], [3.76, 6.65, 30.4], [11.06, 9.05, 30.13], [3.09, 9.52, 27.38], [5.86, 7.13, 27.85], [9.84, 3.32, 39.26], [7.36, 6.02, 39.27], [9.84, 6.91, 36.95], [2.43, 4.27, 36.93], [9.81, 3.33, 34.62], [7.44, 5.99, 34.62], [9.79, 6.96, 32.41], [2.41, 4.33, 32.39], [9.85, 3.36, 30.27], [7.44, 5.97, 30.12], [9.88, 6.76, 27.81], [3.56, 5.0, 27.66], [5.48, 15.65, 39.26], [12.81, 18.36, 39.27], [2.21, 0.74, 36.95], [7.88, 16.61, 36.93], [5.44, 15.66, 34.62], [12.9, 18.33, 34.62], [2.3, 0.78, 32.26], [7.87, 16.61, 32.21], [5.39, 15.63, 29.67], [12.96, 18.21, 30.14], [2.2, 1.92, 27.24], [7.91, 16.77, 27.55], [6.03, 0.23, 39.26], [3.54, 2.94, 39.27], [6.03, 3.83, 36.95], [8.42, 1.18, 36.93], [5.99, 0.24, 34.62], [3.63, 2.9, 34.62], [6.05, 3.82, 32.36], [8.4, 1.15, 32.34], [6.05, 0.32, 29.82], [3.71, 3.12, 30.02], [6.86, 3.94, 27.48], [8.84, 1.22, 27.97], [11.48, 12.57, 39.26], [9.0, 15.27, 39.27], [11.48, 16.17, 36.95], [4.06, 13.52, 36.93], [11.44, 12.58, 34.62], [9.08, 15.24, 34.62], [11.42, 16.14, 32.29], [4.01, 13.55, 32.26], [11.38, 12.54, 29.78], [9.0, 15.26, 29.79], [11.34, 16.15, 26.89], [4.11, 13.12, 27.5], [7.66, 9.48, 39.26], [5.18, 12.19, 39.27], [7.66, 13.08, 36.95], [10.06, 10.44, 36.93], [7.62, 9.5, 34.62], [5.26, 12.16, 34.62], [7.6, 13.13, 32.23], [9.96, 10.51, 32.34], [7.4, 9.43, 29.96], [5.13, 12.06, 29.97], [7.65, 12.82, 27.41], [9.71, 10.21, 27.76]], "relaxed_positions_A": [[0.89, 4.56, 6.81], [4.71, 0.27, 6.87], [4.1, 2.51, 6.88], [7.11, 6.4, 7.01], [1.66, 2.4, 7.1], [4.95, 6.99, 7.07], [2.65, 7.5, 7.09], [9.16, 2.12, 7.35], [8.45, 4.48, 7.26], [2.57, 0.05, 7.42], [1.82, 5.77, 8.59], [5.63, 8.33, 8.75], [5.63, 0.94, 8.84], [4.32, 5.66, 8.79], [4.75, 3.27, 8.97], [8.02, 7.83, 8.88], [7.13, 3.61, 9.07], [2.26, 3.37, 9.12], [9.27, 5.78, 9.07], [8.03, 1.32, 9.18], [9.03, 9.17, 10.67], [4.72, 7.08, 10.76], [2.24, 6.9, 10.73], [9.28, 2.46, 10.89], [8.2, 4.64, 10.97], [4.9, 0.01, 10.97], [7.09, 6.81, 11.02], [4.31, 2.36, 11.18], [1.83, 2.19, 11.18], [7.34, 0.05, 11.26], [8.37, 7.97, 12.72], [7.1, 3.46, 12.79], [4.31, 5.95, 12.81], [9.27, 5.64, 12.88], [1.82, 6.05, 12.95], [8.37, 1.42, 12.95], [2.23, 3.67, 13.02], [10.71, 8.36, 13.09], [0.9, 0.9, 13.11], [4.72, 3.6, 13.18], [4.17, 9.25, 14.65], [7.99, 4.76, 14.73], [7.33, 7.17, 14.74], [4.06, 2.02, 14.86], [4.91, 6.94, 14.95], [1.64, 2.31, 14.95], [9.03, 2.61, 15.04], [2.49, 6.72, 15.16], [1.82, 9.12, 15.18], [5.65, 4.64, 15.25], [8.37, 1.02, 16.73], [2.38, 3.73, 16.8], [8.92, 5.52, 16.82], [1.04, 0.95, 16.89], [7.99, 7.83, 16.96], [4.72, 3.21, 16.96], [10.37, 8.24, 17.03], [5.5, 7.94, 17.1], [5.99, 1.17, 17.12], [1.45, 5.92, 17.19], [5.76, 4.56, 18.66], [1.45, 2.45, 18.73], [8.77, 2.27, 18.75], [2.72, 7.07, 18.87], [4.91, 0.0, 18.96], [8.18, 4.63, 18.96], [3.82, 2.18, 19.05], [7.59, 6.98, 19.17], [5.09, 6.81, 19.19], [10.6, 4.7, 19.26], [5.07, 3.37, 20.74], [10.39, 8.09, 20.86], [1.0, 1.3, 20.8], [5.98, 1.02, 20.86], [8.32, 1.42, 20.95], [1.82, 6.05, 20.98], [5.55, 8.29, 21.01], [7.45, 3.79, 21.21], [4.13, 5.56, 21.07], [8.01, 8.22, 21.22], [10.65, 4.62, 22.81], [4.67, 0.07, 22.68], [3.94, 2.46, 22.62], [7.37, 6.65, 23.06], [1.58, 2.26, 22.96], [4.88, 7.02, 23.02], [2.44, 7.21, 23.11], [8.97, 2.04, 23.19], [8.3, 4.47, 23.36], [5.57, 18.48, 23.35], [1.88, 5.51, 24.71], [5.76, 8.73, 24.48], [5.7, 0.95, 24.52], [4.2, 5.24, 24.28], [4.68, 3.11, 24.77], [7.91, 7.96, 24.95], [7.09, 3.45, 25.13], [2.24, 3.0, 25.11], [9.48, 6.18, 25.5], [7.86, 1.06, 24.97], [7.43, 13.82, 6.81], [11.26, 9.53, 6.87], [10.64, 11.76, 6.88], [3.84, 15.66, 7.01], [8.21, 11.65, 7.1], [11.49, 16.24, 7.07], [9.2, 16.76, 7.09], [5.88, 11.38, 7.35], [5.18, 13.73, 7.26], [9.11, 9.3, 7.42], [8.36, 15.03, 8.59], [12.17, 17.59, 8.75], [2.36, 10.19, 8.84], [10.87, 14.92, 8.79], [11.3, 12.53, 8.97], [4.75, 17.08, 8.88], [3.86, 12.87, 9.07], [8.81, 12.62, 9.12], [5.99, 15.03, 9.07], [4.76, 10.57, 9.18], [5.76, 18.42, 10.67], [11.27, 16.34, 10.76], [8.78, 16.16, 10.73], [6.01, 11.71, 10.89], [4.93, 13.89, 10.97], [11.44, 9.26, 10.97], [3.82, 16.07, 11.02], [10.86, 11.61, 11.18], [8.37, 11.44, 11.18], [4.07, 9.31, 11.26], [5.09, 17.22, 12.72], [3.82, 12.71, 12.79], [10.86, 15.2, 12.81], [5.99, 14.9, 12.88], [8.37, 15.3, 12.95], [5.09, 10.68, 12.95], [8.77, 12.93, 13.02], [7.44, 17.62, 13.09], [7.44, 10.16, 13.11], [11.27, 12.86, 13.18], [10.71, 18.5, 14.65], [4.72, 14.01, 14.73], [4.06, 16.42, 14.74], [10.6, 11.27, 14.86], [11.45, 16.2, 14.95], [8.18, 11.57, 14.95], [5.76, 11.86, 15.04], [9.03, 15.97, 15.16], [8.37, 18.38, 15.18], [12.19, 13.89, 15.25], [5.09, 10.28, 16.73], [8.92, 12.98, 16.8], [5.65, 14.77, 16.82], [7.59, 10.21, 16.89], [4.72, 17.09, 16.96], [11.27, 12.46, 16.96], [7.1, 17.5, 17.03], [12.05, 17.19, 17.1], [2.72, 10.42, 17.12], [7.99, 15.17, 17.19], [2.49, 13.81, 18.66], [7.99, 11.7, 18.73], [5.5, 11.53, 18.75], [9.26, 16.33, 18.87], [11.45, 9.25, 18.96], [4.91, 13.88, 18.96], [10.37, 11.44, 19.05], [4.31, 16.24, 19.17], [11.64, 16.06, 19.19], [7.33, 13.95, 19.26], [11.67, 12.56, 20.8], [7.05, 17.31, 20.77], [7.63, 10.52, 20.82], [2.73, 10.24, 20.97], [5.12, 10.65, 20.92], [8.41, 15.29, 20.92], [12.01, 17.55, 21.06], [4.18, 12.99, 21.01], [10.75, 14.74, 21.12], [4.67, 17.49, 21.16], [7.59, 13.85, 22.59], [11.31, 9.36, 22.88], [10.61, 11.74, 22.88], [4.02, 16.0, 22.89], [8.22, 11.58, 23.01], [11.46, 16.06, 23.03], [9.1, 16.5, 22.98], [5.84, 11.49, 23.03], [5.12, 13.85, 23.03], [8.95, 9.24, 23.34], [8.35, 14.93, 24.62], [12.18, 17.4, 24.96], [2.65, 10.07, 25.01], [10.78, 14.74, 24.99], [11.24, 12.42, 25.08], [4.76, 17.01, 24.9], [3.52, 12.75, 24.22], [8.57, 12.64, 25.2], [6.07, 15.28, 24.69], [4.77, 10.82, 24.89], [3.81, 6.42, 39.38], [11.14, 9.13, 39.39], [3.81, 10.02, 37.06], [6.21, 7.38, 37.05], [3.77, 6.43, 34.74], [11.23, 9.09, 34.73], [3.73, 10.12, 32.45], [6.25, 7.41, 32.49], [3.75, 6.68, 30.45], [11.01, 9.05, 30.18], [3.09, 9.48, 27.4], [5.92, 7.17, 27.91], [9.81, 3.34, 39.38], [7.33, 6.04, 39.39], [9.81, 6.93, 37.06], [2.39, 4.29, 37.05], [9.77, 3.35, 34.74], [7.41, 6.01, 34.73], [9.76, 6.99, 32.51], [2.38, 4.37, 32.5], [9.83, 3.4, 30.37], [7.39, 6.0, 30.22], [9.81, 6.74, 27.82], [3.62, 4.98, 27.73], [5.45, 15.68, 39.38], [12.78, 18.38, 39.39], [2.17, 0.76, 37.06], [7.84, 16.63, 37.05], [5.41, 15.69, 34.74], [12.86, 18.35, 34.73], [2.25, 0.82, 32.34], [7.87, 16.65, 32.32], [5.38, 15.63, 29.8], [12.94, 18.26, 30.18], [2.08, 1.99, 27.25], [7.89, 16.66, 27.63], [5.99, 0.25, 39.38], [3.51, 2.96, 39.39], [5.99, 3.85, 37.06], [8.39, 1.21, 37.05], [5.95, 0.26, 34.74], [3.59, 2.93, 34.73], [5.98, 3.84, 32.44], [8.4, 1.16, 32.42], [6.02, 0.34, 29.88], [3.62, 3.14, 30.08], [6.98, 4.07, 27.42], [8.73, 1.32, 28.05], [11.44, 12.59, 39.38], [8.96, 15.3, 39.39], [11.44, 16.19, 37.06], [4.03, 13.55, 37.05], [11.41, 12.6, 34.74], [9.05, 15.26, 34.73], [11.4, 16.18, 32.38], [3.99, 13.58, 32.36], [11.37, 12.53, 29.87], [8.99, 15.28, 29.93], [11.34, 16.14, 26.9], [4.12, 13.09, 27.58], [7.63, 9.51, 39.38], [5.15, 12.21, 39.39], [7.63, 13.1, 37.06], [10.03, 10.46, 37.05], [7.59, 9.52, 34.74], [5.23, 12.18, 34.73], [7.56, 13.17, 32.35], [9.95, 10.51, 32.42], [7.39, 9.48, 30.04], [5.1, 12.07, 30.09], [7.64, 12.86, 27.45], [9.73, 10.19, 27.76]], "largest_force_eV_per_A": 0.022}, "notes_on_the_results": {"warnings": ["The joined cell has rearranged, moving an atom of Sn in SrSn by 1.5 Å, and another search could end elsewhere."]}, "run_times": ["structure search with the learned potential PET-MAD and D3 (272 atoms): 705 s on 16 vCPUs (AMD EPYC).", "r²SCAN+rVV10 potentials and edges of a bulk crystal in our DFT code (40 atoms): 14 s on 16 vCPUs (AMD EPYC).", "HSE06 band edges of a bulk crystal in our DFT code (40 atoms): 18 s on 60 vCPUs (AMD EPYC).", "r²SCAN+rVV10 relaxation of a slab in our DFT code, 4 runs (72 to 272 atoms): 129 to 3,508 s each on 16 vCPUs (AMD EPYC, Intel Xeon).", "r²SCAN+rVV10 single point of a slab in our DFT code, 2 runs (272 atoms): 413 to 801 s each on 60 vCPUs (Intel Xeon).", "r²SCAN+rVV10 single point of a slab in our DFT code, 3 runs (72 to 200 atoms): 78 to 586 s each on 16 vCPUs (AMD EPYC).", "r²SCAN+rVV10 relaxation of a slab in our DFT code (272 atoms): 1,094 s on 60 vCPUs (AMD EPYC).", "r²SCAN+rVV10 relaxation of a slab in our DFT code, with no result as it stopped with an error, 2 runs: 506 to 547 s each on 16 vCPUs (AMD EPYC, Intel Xeon)."]}